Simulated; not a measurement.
{"series": "Wet etching by HF₂⁻, with 3 further water molecules: Hf(OH)₃ bound to a metal through O", "what_changes": "the group that leaves", "about": "These values are gathered from the members' own records, and the series may have further members that aren't given here. A pair of members is compared in the methods that have both. The methods disagree on it if two put it in opposite orders, each by more than any stated margin, and it's otherwise too close to tell if one is within that margin. Signs are counted likewise. A percentage is null where the mean size is within the margin. Agreement between methods doesn't show that they're right.", "quantities": [{"quantity": "the free-energy barrier at 25 °C, in kJ/mol, as the largest rise from the separate reactants, their complex or an intermediate", "methods_and_checks": ["Each cluster is a free molecule, whose name gives the bond that breaks after a dash, or as atoms 1 and 2 of its SMILES, and one step's rate isn't a film's etch rate. The functionals' values are def2-TZVPD single points by PySCF 2.15.1, in SMD water unless another continuum is named, on B3LYP-D4's structures, which a learned potential proposed, and with B3LYP-D4's vibrations. Any CCSD(T) is Psi4 1.11's DLPNO, with MP2's correction to the basis limit and ωB97M-V's solvation. The separate reactants are the cluster alone, and the etchant with its waters, each at 1 mol/L but for water, which is pure. Every method's barrier is along the path whose top is the lowest found by ωB97M-V, though it may start from a minimum beside that path, and every method's highest free energy is on that same path, which needn't be the lowest by the other methods. These calculations missed their check against measurements. ωB97M-V's barriers are 13 kJ/mol (17%) off on average for molecules in water, and order 49 of 53 clearly different pairs rightly, but its differences are about as far off as the measured ones are large. Against films' etch rates it's 27 kJ/mol (30%) off for Si, Ge and their compounds, and 44 (54%) too low for metals' oxides. It orders only 24 of 35 clear pairs of films rightly, and wrongly makes nitride faster than silica in dilute HF, and Ge slower than Si in H₂O₂.", "A metal starts with at most four neighbours here, fewer than it has in many solids, and so may react far more easily than its film. Its levels include its uptake of water, which is taken to be fast, so they aren't like for like with a nonmetal's. It can take up only the case's own few waters, which it shares with any second metal, so it may still have too few."], "members": [{"member": "Hf(OH)₃–OHf(OH)₃", "note": "Binding first.", "ωB97M-V": 60.6, "PBE0-D3(BJ)": 55.4, "r²SCAN-D4": 56.6, "LC-ωPBE-D3(BJ)": 62.8, "ωB97M-V in C-PCM": 68.3}, {"member": "Hf(OH)₃–OZr(OH)₃", "note": "Binding first.", "ωB97M-V": 54.7, "PBE0-D3(BJ)": 54.2, "r²SCAN-D4": 48.8, "LC-ωPBE-D3(BJ)": 56.0, "ωB97M-V in C-PCM": 50.6}, {"member": "Hf(OH)₃–OTi(OH)₃", "note": "Binding first. Its record lists a doubt.", "ωB97M-V": 69.2, "PBE0-D3(BJ)": 63.5, "r²SCAN-D4": 63.5, "LC-ωPBE-D3(BJ)": 69.5, "ωB97M-V in C-PCM": 83.3}, {"member": "Hf(OH)₃–OAl(OH)₂(H₂O)", "note": "Binding first.", "ωB97M-V": 40.8, "PBE0-D3(BJ)": 43.3, "r²SCAN-D4": 38.8, "LC-ωPBE-D3(BJ)": 43.6, "ωB97M-V in C-PCM": 40.7}, {"member": "Hf(OH)₃–OY(OH)₂(H₂O)", "note": "Binding first.", "ωB97M-V": 70.0, "PBE0-D3(BJ)": 72.2, "r²SCAN-D4": 64.5, "LC-ωPBE-D3(BJ)": 73.2, "ωB97M-V in C-PCM": 70.8}], "agreement": {"margin": 4.0, "all methods": {"on_each_member's_sign": {"agree": 5, "disagree": 0}, "on_each_pair's_order": {"agree": 7, "disagree": 1, "too_close_to_tell": 2}}, "PBE0-D3(BJ) against ωB97M-V": {"on_each_member's_sign": {"agree": 5, "disagree": 0}, "on_each_pair's_order": {"agree": 8, "disagree": 0, "too_close_to_tell": 2}, "mean_difference": -1.34, "mean_absolute_difference_as_percent_of_the_mean_size": 5.5, "mean_absolute_difference_in_changes_between_members_as_percent_of_their_mean_size": 32.6}, "r²SCAN-D4 against ωB97M-V": {"on_each_member's_sign": {"agree": 5, "disagree": 0}, "on_each_pair's_order": {"agree": 9, "disagree": 0, "too_close_to_tell": 1}, "mean_difference": -4.62, "mean_absolute_difference_as_percent_of_the_mean_size": 7.8, "mean_absolute_difference_in_changes_between_members_as_percent_of_their_mean_size": 13.0}, "LC-ωPBE-D3(BJ) against ωB97M-V": {"on_each_member's_sign": {"agree": 5, "disagree": 0}, "on_each_pair's_order": {"agree": 9, "disagree": 0, "too_close_to_tell": 1}, "mean_difference": 1.96, "mean_absolute_difference_as_percent_of_the_mean_size": 3.3, "mean_absolute_difference_in_changes_between_members_as_percent_of_their_mean_size": 10.0}, "ωB97M-V in C-PCM against ωB97M-V": {"on_each_member's_sign": {"agree": 5, "disagree": 0}, "on_each_pair's_order": {"agree": 8, "disagree": 0, "too_close_to_tell": 2}, "mean_difference": 3.68, "mean_absolute_difference_as_percent_of_the_mean_size": 9.1, "mean_absolute_difference_in_changes_between_members_as_percent_of_their_mean_size": 60.6}}}, {"quantity": "the path's highest free energy above the separate reactants at 25 °C, in kJ/mol", "methods_and_checks": ["Each cluster is a free molecule, whose name gives the bond that breaks after a dash, or as atoms 1 and 2 of its SMILES, and one step's rate isn't a film's etch rate. The functionals' values are def2-TZVPD single points by PySCF 2.15.1, in SMD water unless another continuum is named, on B3LYP-D4's structures, which a learned potential proposed, and with B3LYP-D4's vibrations. Any CCSD(T) is Psi4 1.11's DLPNO, with MP2's correction to the basis limit and ωB97M-V's solvation. The separate reactants are the cluster alone, and the etchant with its waters, each at 1 mol/L but for water, which is pure. Every method's barrier is along the path whose top is the lowest found by ωB97M-V, though it may start from a minimum beside that path, and every method's highest free energy is on that same path, which needn't be the lowest by the other methods. These calculations missed their check against measurements. ωB97M-V's barriers are 13 kJ/mol (17%) off on average for molecules in water, and order 49 of 53 clearly different pairs rightly, but its differences are about as far off as the measured ones are large. Against films' etch rates it's 27 kJ/mol (30%) off for Si, Ge and their compounds, and 44 (54%) too low for metals' oxides. It orders only 24 of 35 clear pairs of films rightly, and wrongly makes nitride faster than silica in dilute HF, and Ge slower than Si in H₂O₂.", "A metal starts with at most four neighbours here, fewer than it has in many solids, and so may react far more easily than its film. Its levels include its uptake of water, which is taken to be fast, so they aren't like for like with a nonmetal's. It can take up only the case's own few waters, which it shares with any second metal, so it may still have too few."], "members": [{"member": "Hf(OH)₃–OHf(OH)₃", "ωB97M-V": -69.6, "PBE0-D3(BJ)": -44.6, "r²SCAN-D4": -68.6, "LC-ωPBE-D3(BJ)": -60.7, "ωB97M-V in C-PCM": -115.7}, {"member": "Hf(OH)₃–OZr(OH)₃", "ωB97M-V": -52.6, "PBE0-D3(BJ)": -27.2, "r²SCAN-D4": -52.5, "LC-ωPBE-D3(BJ)": -43.3, "ωB97M-V in C-PCM": -99.5}, {"member": "Hf(OH)₃–OTi(OH)₃", "ωB97M-V": -11.6, "PBE0-D3(BJ)": 7.2, "r²SCAN-D4": -20.2, "LC-ωPBE-D3(BJ)": -2.5, "ωB97M-V in C-PCM": -46.8}, {"member": "Hf(OH)₃–OAl(OH)₂(H₂O)", "ωB97M-V": -34.1, "PBE0-D3(BJ)": -18.6, "r²SCAN-D4": -38.6, "LC-ωPBE-D3(BJ)": -24.4, "ωB97M-V in C-PCM": -67.6}, {"member": "Hf(OH)₃–OY(OH)₂(H₂O)", "ωB97M-V": -62.6, "PBE0-D3(BJ)": -40.1, "r²SCAN-D4": -63.6, "LC-ωPBE-D3(BJ)": -55.1, "ωB97M-V in C-PCM": -103.9}], "agreement": {"margin": 4.0, "all methods": {"on_each_member's_sign": {"agree": 4, "disagree": 1}, "on_each_pair's_order": {"agree": 10, "disagree": 0}}, "PBE0-D3(BJ) against ωB97M-V": {"on_each_member's_sign": {"agree": 4, "disagree": 1}, "on_each_pair's_order": {"agree": 10, "disagree": 0}, "mean_difference": 21.4, "mean_absolute_difference_as_percent_of_the_mean_size": 46.5, "mean_absolute_difference_in_changes_between_members_as_percent_of_their_mean_size": 18.0}, "r²SCAN-D4 against ωB97M-V": {"on_each_member's_sign": {"agree": 5, "disagree": 0}, "on_each_pair's_order": {"agree": 10, "disagree": 0}, "mean_difference": -2.6, "mean_absolute_difference_as_percent_of_the_mean_size": 6.6, "mean_absolute_difference_in_changes_between_members_as_percent_of_their_mean_size": 16.5}, "LC-ωPBE-D3(BJ) against ωB97M-V": {"on_each_member's_sign": {"agree": 4, "disagree": 0, "too_close_to_tell": 1}, "on_each_pair's_order": {"agree": 10, "disagree": 0}, "mean_difference": 8.9, "mean_absolute_difference_as_percent_of_the_mean_size": 19.3, "mean_absolute_difference_in_changes_between_members_as_percent_of_their_mean_size": 3.3}, "ωB97M-V in C-PCM against ωB97M-V": {"on_each_member's_sign": {"agree": 5, "disagree": 0}, "on_each_pair's_order": {"agree": 10, "disagree": 0}, "mean_difference": -40.6, "mean_absolute_difference_as_percent_of_the_mean_size": 88.1, "mean_absolute_difference_in_changes_between_members_as_percent_of_their_mean_size": 26.1}}}]}